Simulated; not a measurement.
{"formula": "Fr8CmO6", "space_group": "P-1", "property": "magnetic ordering temperature, exchange couplings and magnons", "method": {"name": "r²SCAN+rVV10 fit to collinear orders' energies, with a classical Monte Carlo", "program": "The DFT code and UppASD 6.0.2", "known_error": "Our tests had too few crystals with such spins to give its error."}, "notes": ["These values belong to the calculated collinear order, which may well not be the real one, and another order would have others.", "The couplings are from the energies of collinear orders, with the relaxed crystal held. 14 runs were made, in cells of up to 30 atoms. The k-meshes have 24 points.", "The Curie–Weiss temperature is much rougher than an ordering temperature, and can have the wrong sign where couplings compete.", "With the same couplings, quantum spins S would have mean-field and Curie–Weiss temperatures (S + 1)/S times as large as these classical ones.", "The remaining notes are on the crystal's structure and ground state.", "Nearly all the compounds of Cm and Fr from which the hull is built are copies of like elements' compounds, so a missing competing phase is likelier than usual.", "r²SCAN+rVV10 can choose the wrong magnetic order, or give one to a crystal that really has none."], "caution": "Some of these results are doubtful; see the notes after them.", "values": {"curie_temperature_K": null}, "structure": {"cell": {"a": 7.268, "b": 7.275, "c": 10.545, "alpha": 90.04, "beta": 109.98, "gamma": 119.44}, "sites": [["Fr", "2i", 0.1264, 0.2282, 0.6925], ["Fr", "2i", 0.2076, 0.439, 0.3117], ["Fr", "2i", 0.3293, 0.6701, 0.0003], ["Fr", "2i", 0.4568, 0.8966, 0.6886], ["Cm", "1a", 0, 0, 0], ["O", "2i", 0.108, 0.7958, 0.1561], ["O", "2i", 0.1513, 0.9408, 0.8439], ["O", "2i", 0.3205, 0.2758, 0.1291]], "relaxed_in": "r²SCAN+rVV10", "starting_structure": "a guess, made by putting other elements into another crystal's structure, with its cell estimated from like compounds, by learned potentials and a fit to DFT's volumes"}, "ground_state": {"method": "r²SCAN+rVV10", "program": "dft", "energy_above_hull_meV_per_atom": 41, "magnetic_order": "ferromagnetic", "kind_of_order_is_decided_in_this_method": false}, "notes_on_the_results": {"notes": ["Because of the f moments of Cm, none of the figures below is given as a value.", "They are fitted to E = −Σ J e·e over pairs of unit vectors, so a positive J favours parallel spins. There are 4 couplings, out to 10.5 Å, which take in those of longer bonds. Of the couplings, 1 is too small to tell from none, and taken as none. The fit misses the energies by 0.02 meV per spin, where those energies span 0.50 meV per spin. The spins are Cm 6.0 μB, by the orders' net moments. Spin–orbit coupling is left out, and the functional describes the f moments of Cm badly, so what follows may be far from the truth.", "The chief couplings in meV, each with the first atom's number of such neighbours: Cm–Cm +0.11 (2 at 7.27 Å), +0.10 (2 at 7.27 Å), +0.14 (2 at 7.33 Å).", "All of one atom's couplings add up to: Cm +0.69 meV.", "In the model this order is stable against every small turn, so no spiral, canting or other order lies lower.", "In a classical Monte Carlo (UppASD) it orders at 1.3 K, against 2.7 K in mean field. In one direction its order has next to no stiffness, since its layers or chains are hardly coupled or since couplings cancel, and a lone layer or chain of such spins never quite orders. So the Monte Carlo's figure is only an estimate: the temperature at which the order spreads across the finite sample that was simulated, or across one of its layers. Whether and where the real crystal orders would depend on its anisotropy and on quantum fluctuations, which are left out. The Curie–Weiss temperature is +2.7 K for these classical spins.", "Magnons, by UppASD's linear spin-wave theory without anisotropy: their band is 0.34 meV wide, and some spins twist almost freely, at least in one direction, so no stiffness is given for the long waves.", "The remaining notes are on the crystal's structure and ground state.", "The crystal's relaxation began in space group R-3 with 15 atoms in the primitive cell, and didn't keep that symmetry.", "The magnetic order is undecided, since the lowest states are too close to rank with confidence. The spins lie 7.3 Å or more apart and hardly couple, so they would be paramagnetic at all but the lowest temperatures.", "At its size, the gap in r²SCAN+rVV10 is typically 20 to 40% too narrow, by our tests, and can be under half the real one."]}, "run_times": {"this_property": ["r²SCAN+rVV10 single point, 14 runs (30 atoms, 24 k-points, spin-polarised): 80 s to 6.0 min each on 16 vCPUs (Intel Xeon), summing to 36 min.", "UppASD, classical Heisenberg Monte Carlo temperature scan with the model's ground state and spin waves (1 spin and 3 couplings per cell, supercells of some thousands of spins): 21 s on 16 vCPUs (AMD EPYC).", "Together these used 9.8 vCPU-hours."]}}